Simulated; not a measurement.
{"formula": "LaAg3P2S8", "space_group": "C2/c", "property": "effective masses", "method": {"name": "r²SCAN without spin–orbit coupling or phonons, as the bare bands' conductivity masses, averaged over each edge's carriers at 300 K", "program": "The DFT code and BoltzTraP2 26.3.1", "known_error": "We have no test on bands as narrow as its holes', whose masses depend strongly on the functional, and whose real carriers often hop as small polarons, while in our tests the electrons' masses of 12 semiconductors were 8% off HSE06's."}, "notes": ["A carrier's mass is the harmonic mean over directions.", "The distance to the next band is the least at one k-point, among the states within 0.1 eV of the edge.", "Coordinates of k are in the reciprocal axes of the conventional cell.", "The remaining notes are on the crystal's structure and ground state.", "r²SCAN puts Cu's and Ag's filled d levels too high, so such a compound's gap is typically 0.6 to 1.1 eV too narrow, and can close."], "values": {"electron_mass_mₑ": 1.2, "electron_masses_by_direction_mₑ": {"at 10° from c": 0.96, "along b": 1.0, "at 10° from the normal to the bc plane": 1.9}, "electron_density_of_states_mass_mₑ": 1.8, "effective_density_of_conduction_states_at_300_K_per_cm3": 5.9e+19, "conduction_bottom_at": "near k = (0.8, 0, −0.42)", "distance_to_the_next_conduction_band_eV": 0.0, "hole_mass_mₑ": 5.5, "hole_masses_by_direction_mₑ": {"at 11° from the normal to the bc plane": 3.9, "at 11° from c": 4.6, "along b": 14}, "hole_density_of_states_mass_mₑ": 8.6, "effective_density_of_valence_states_at_300_K_per_cm3": 6.4e+20, "valence_top_at": "near k = (1.07, 0.03, −0.26)", "distance_to_the_next_valence_band_eV": 0.01}, "structure": {"cell": {"a": 16.995, "b": 9.477, "c": 9.63, "beta": 123.26}, "sites": [["Ag", "4e", 0, 0.0688, 0.25], ["Ag", "8f", 0.1488, 0.1105, 0.7663], ["La", "4e", 0, 0.4631, 0.25], ["P", "8f", 0.1003, 0.2504, 0.0679], ["S", "8f", 0.0402, 0.3131, 0.5756], ["S", "8f", 0.1256, 0.0516, 0.0173], ["S", "8f", 0.1391, 0.2494, 0.3094], ["S", "8f", 0.172, 0.3988, 0.0269]], "relaxed_in": "r²SCAN", "starting_structure": "a guess, made by putting other elements into another crystal's structure, and relaxing or resizing it with learned potentials"}, "ground_state": {"method": "r²SCAN", "program": "dft", "energy_above_hull_meV_per_atom": 12, "magnetic_order": "none"}, "run_times": {"this_property": ["r²SCAN single point with band energies, 6 runs (28 atoms, 16 k-points): from 14 s (bands at 23 k-points) to 2.0 min (bands at 320 k-points) on 16 vCPUs (AMD EPYC), summing to 6.0 min.", "r²SCAN single point with band energies (28 atoms, 16 k-points, bands at 2 k-points): 19 s on 4 vCPUs (AMD EPYC).", "BoltzTraP2, band interpolation and Boltzmann transport (28 atoms, 9 bands, 618 irreducible k-points): 13 s on 4 vCPUs (AMD EPYC).", "Together these used 98 vCPU-minutes."]}}